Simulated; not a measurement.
{"formula": "Fr3Ir2O6", "space_group": "R-3", "property": "magnetic ground state among collinear orders", "method": {"name": "r²SCAN", "program": "The DFT code, and the DFT code for spin–orbit coupling, in r²SCAN's locally collinear form", "known_error": "On insulators without a U in our tests, it told rightly whether a magnet has a net moment or is an antiferromagnet in 124 of 135, missed measured ordered moments by 0.4 μB on average, and gave an order to 9 of 22 that really have none."}, "notes": ["The moments are spins alone, and a site's is that within a sphere whose radius is about 0.4 of its atom's shortest bond. That holds only a third to three quarters of a 4d or 5d ion's spin.", "A label such as Ir1 counts that element's sites, in the structure's order.", "The values with spin–orbit coupling rest on a further run, with no atom moved and the spins started along c. All the others leave it out.", "Nearly all the compounds of Fr from which the hull is built are copies of like elements' compounds, so a missing competing phase is likelier than usual.", "With spin–orbit coupling a gap in r²SCAN is usually too narrow, so it needn't be nearer the real one than the gap without.", "The magnetic orders were compared without spin–orbit coupling, which is strong on Ir, and can change which is lowest."], "caution": "Some of these results are doubtful; see the notes after them.", "structure": {"cell": {"a": 12.14, "c": 10.812}, "sites": [["Fr", "18f", 0.0292, 0.4026, 0.3285], ["Ir", "3a", 0, 0, 0], ["Ir", "3b", 0, 0, 0.5], ["Ir", "6c", 0, 0, 0.2501], ["O", "18f", 0.0194, 0.1314, 0.3768], ["O", "18f", 0.0271, 0.1331, 0.8747]], "relaxed_in": "r²SCAN", "starting_structure": "a guess, made by putting other elements into another crystal's structure, with its cell estimated from like compounds, by learned potentials and a fit to DFT's volumes"}, "values": {"magnetic_order": "ferrimagnetic", "kind_of_order_is_decided_in_this_method": true, "net_moment_μB_per_formula_unit": 0.0, "site_moments_μB": {"Ir1": 0.65, "Ir2": -0.65, "Ir3": [0.52, -0.52], "O1": [-0.03, -0.18], "O2": [0.17, 0.02]}, "with_spin_orbit": {"sizes_of_spin_moments_μB": {"Ir": {"from": 0.18, "to": 0.62}, "O": {"from": 0.04, "to": 0.15}}, "net_spin_moment_μB_per_formula_unit": 0.86}, "without_it_on_the_same_k_points": {"sizes_of_spin_moments_μB": {"Ir": {"from": 0.51, "to": 0.65}, "O": {"from": 0.02, "to": 0.18}}, "net_spin_moment_μB_per_formula_unit": 0.0}, "list_of_orders": [{"order": "the ground state's order (spins opposed in half of the Ir2–Ir3 pairs at 2.70 Å, all of the Ir1–Ir2 pairs at 5.41 Å and half of the Ir1–Ir3 pairs at 7.07 Å)", "energy_meV_per_magnetic_atom": -14.2}, {"order": "spins opposed in all of the Ir1–Ir2 pairs at 5.41 Å (0.7 μB on only half of the Ir)", "energy_meV_per_magnetic_atom": -9.2}, {"order": "spins opposed in none of the Ir2–Ir3 pairs at 2.70 Å, none of the Ir1–Ir2 pairs at 5.41 Å and 2/3 of the Ir1–Ir3 pairs at 7.07 Å (0.7 μB on Ir)", "energy_meV_per_magnetic_atom": -0.2}, {"order": "parallel spins (0.7 μB on Ir)", "energy_meV_per_magnetic_atom": 0}]}, "ground_state": {"method": "r²SCAN", "program": "The DFT code, and the DFT code for spin–orbit coupling, in r²SCAN's locally collinear form", "energy_above_hull_meV_per_atom": 4}, "notes_on_the_results": {"notes": ["By their coarse meshes of k-points, the list's energies can be several meV off.", "Its opposed Ir moments are equal, as in an antiferromagnet, and it counts as ferrimagnetic only because no symmetry relates their sites. Spins are opposed in half of the Ir2–Ir3 pairs at 2.70 Å and in half of the Ir1–Ir3 pairs at 2.70 Å.", "This is the lowest state found from 18 collinear starts. The list's distances and energies, per Ir, are from rougher runs with fewer k-points, on one structure close to the final one. With the two compared states relaxed and with the full k-points, this state lies 17.9 meV per Ir below parallel spins. In the list, the states at −0.2 and 0 are metals.", "Parallel spins gain 22 meV per Ir over the state without moments, to which they first led, when they are relaxed from the opposed order's symmetrised structure and larger moments. That shifts atoms by up to 0.15 Å, and the gain includes any tilts or other moves that come with it. The comparison of the orders is with that state.", "In its magnetic order, a distortion shifts atoms by up to 0.03 Å, which is averaged out in the structure that is given.", "Without a U, the gap in r²SCAN of a compound with moments on an open d shell can be several times too narrow.", "The two runs' gaps are none with the coupling and 0.43 eV without it, where one under 0.05 eV counts as none. The run with the coupling was started afresh, and also from larger moments. The starts ended within 0.1 meV per atom of each other, and the first is given.", "With spin–orbit coupling, Ir's spin density can point many ways within each atom, and r²SCAN has no unique form for that. The run with it takes the locally collinear form, which follows the spin's direction at each point. The gap and Ir's spin can depend strongly on that choice, and on the code. The projected form, which is the DFT code's default and takes only the spin along one axis, tends to give narrower gaps, and the multicollinear form wider ones. None is known to be the most accurate.", "The integral of the spin density's size, whatever its direction, is 1.76 μB per formula unit with the coupling and 2.40 without it."]}}